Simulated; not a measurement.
{"property": "how strain changes a point defect's energies", "host": "rhombohedral LaAlO3", "formula": "LaAlO3", "defect": "Sb on a site of Al", "symbol": "Sb_Al", "method": "Plane-wave PAW DFT, in a supercell of 160 sites with one k-point away from Γ, Gaussian smearing of 0.01 eV and no symmetry, at 0 K and without vibrations, dispersion or spin–orbit coupling. Each charge starts from its own lowest site, structure and spin, which a search of many sites, rebonded shapes and random moves had found in r²SCAN and HSE06, without strain. HSE06 relaxed the atoms to 0.005 eV/Å without strain, and to 0.01 at each strain of the series. DD-r²SCAN and r²SCAN each moved the atoms again, without strain. Each method has its own lattice and elastic constants, and its cutoff's middle is 510 eV in HSE06, 570 eV in DD-r²SCAN and 570 eV in r²SCAN. DD-r²SCAN is a dielectric-dependent global hybrid on r²SCAN, whose 22.6% of exact exchange is the inverse of r²SCAN's optical permittivity. Each relaxed cell was searched for lower electronic states. A strained one starts from the unstrained structure and magnetic order, so another form may come lower under strain. Dipoles come from the stress less the perfect supercell's, averaged over the defect's own symmetry. Charged formation energies have Kumagai and Oba's correction, with r²SCAN's static permittivity and its slope in the strain. Their dipoles take the band edge's own slope, in place of the program's estimated offset.", "known_error": "Against measurements, and as a share of their mean size, HSE06 missed the volumes of 12 dopants in Si, Ge, GaAs and diamond by 20% on average, the pressure shifts of 16 levels in Si, Ge, GaAs and InP by 19%, and the traceless dipoles of 6 defects in Si and diamond by 26%, with every clear sign right. Most of those levels' shifts are largely the band's own. No other host was checked, and so no oxide or nitride.", "definitions": "Strain and stress are positive in tension. The conventional cell's a lies along x and its b in the plane of x and y, and tensors are listed as xx, yy, zz, yz, xz and xy. The elastic dipole is minus the formation energy's slope in the strain, with the atoms' chemical potentials fixed. The relaxation volume is that energy's slope in the pressure, where 1 Å³ is 6.24 meV/GPa. It's the crystal's change of volume at a fixed number of sites. An atom's listed neighbours are only its nearest, and may leave out bonds that are over about a tenth longer. A charged defect's values depend on where its electrons go, and have the Fermi level tied to the valence band's top unless they name the conduction band. Where a strain splits either edge, dipoles and slopes take its mean, while the series takes the highest valence state and the lowest conduction one. Under biaxial strain the crystal is a film on the named plane with a free face, and under uniaxial stress a bar along the named direction with free sides, both by linear elasticity. The values hold only for the printed form and its copies under the host's symmetry. Any form on an unlike site or along an unlike bond wasn't strained, though it can lie close in energy and have slopes of the other sign.", "notes": ["This host's stress is far from linear in a strain of 1%, so its elastic constants, and the volumes and slopes that rest on them, are rough.", "At a uniaxial strain of -1% in HSE06, the charge 0 may have changed its form, as an atom moved 0.60 Å and its energy is 20 meV higher than the stresses account for.", "At a uniaxial strain of +1% in HSE06, the charge 0 may have changed its form, as an atom moved 0.64 Å and its energy is 15 meV higher than the stresses account for.", "The series has no value for the charge 0 at a biaxial strain of -2%, since the whole supercell distorted, so the strained host may not be stable around it."], "host_crystal": {"space_group": "R-3c", "a_b_c_Å": {"HSE06": [5.359, 5.359, 13.07], "DD-r²SCAN": [5.341, 5.341, 13.046], "r²SCAN": [5.369, 5.369, 13.111]}, "volume_per_atom_Å3": {"HSE06": 10.83, "DD-r²SCAN": 10.74, "r²SCAN": 10.91}, "bulk_modulus_GPa": {"HSE06": 200, "DD-r²SCAN": 211, "r²SCAN": 200}, "elastic_constants_in_HSE06_GPa": {"C11": 333, "C12": 166, "C13": 95, "C14": 47, "C24": -47, "C33": 425, "C44": 115, "C56": 47, "C66": 83}, "band_gap_eV": {"HSE06": 5.46, "DD-r²SCAN": 6.22, "r²SCAN": 4.39}, "gap_under_pressure_meV_per_GPa": {"HSE06": -9.1, "DD-r²SCAN": -8.3, "r²SCAN": -5.9}, "dipole_to_add_per_unit_charge_for_the_conduction_band_in_HSE06_eV": [-3.9, -3.9, 2.6, 0.0, 0.0, 0.0]}, "states": [{"charge": 2, "net_spin_μB": 0, "structure_in_HSE06": {"point_group_within_0.1_Å": "-3", "in_words": "One Sb has 6 O at 1.94 Å, and lies on a site of Al, which in the perfect crystal has 6 neighbours at a mean 1.90 Å.", "nearest_atoms_Å": ["Sb 0.00 0.00 0.00", "O -0.26 1.56 1.11", "O 0.26 -1.56 -1.11", "O -1.22 -1.01 1.11", "O 1.22 1.01 -1.11", "O 1.49 -0.55 1.10", "O -1.49 0.55 -1.10"]}, "Bader_charges_and_volumes_in_HSE06": "Sb +3.16 e and 7.8 Å³; the perfect host's Al +2.59 e and 3.1 Å³; the perfect host's La +2.19 e and 16.3 Å³; the perfect host's O -1.59 e and 11.6 Å³", "elastic_dipole_eV": {"HSE06": [15.1, 15.1, 13.9, 0.0, 0.0, 0.0], "DD-r²SCAN": [15.3, 15.3, 14.1, 0.0, 0.0, 0.0], "r²SCAN": [15.2, 15.2, 14.1, 0.0, 0.0, 0.0]}, "relaxation_volume_Å3": {"HSE06": 11.8, "DD-r²SCAN": 11.3, "r²SCAN": 11.9}, "relaxation_volume_with_the_Fermi_level_at_the_conduction_band_Å3": {"HSE06": 8.9, "DD-r²SCAN": 8.6, "r²SCAN": 10.0}, "slopes_of_the_formation_energy": {"meV_per_%_of_biaxial_strain": {"(0 0 1)": {"HSE06": -240, "DD-r²SCAN": -244, "r²SCAN": -242}}, "meV_per_%_of_strain_under_uniaxial_stress": {"[1 0 0]": {"HSE06": -53, "DD-r²SCAN": -57, "r²SCAN": -54}}}}, {"charge": 0, "net_spin_μB": 0, "structure_in_HSE06": {"point_group_within_0.1_Å": "3", "in_words": "One Sb has 6 O at 2.07 to 2.18 Å, and lies 0.19 Å from a site of Al, which in the perfect crystal has 6 neighbours at a mean 1.90 Å. The host's other largest moves are O by 0.56 Å, O by 0.56 Å and O by 0.56 Å.", "nearest_atoms_Å": ["Sb 0.00 0.00 0.00", "O 0.27 -1.56 -1.33", "O 1.21 1.02 -1.33", "O -1.49 0.54 -1.32", "O -0.42 2.01 0.71", "O -1.53 -1.37 0.71", "O 1.96 -0.64 0.71"]}, "Bader_charges_and_volumes_in_HSE06": "Sb +2.06 e and 12.6 Å³", "elastic_dipole_eV": {"HSE06": [36.0, 36.0, 14.9, 0.0, 0.0, 0.0], "DD-r²SCAN": [37.8, 37.8, 14.6, 0.0, 0.0, 0.0], "r²SCAN": [36.2, 36.2, 14.9, 0.0, 0.0, 0.0]}, "relaxation_volume_Å3": {"HSE06": 23.4, "DD-r²SCAN": 23.1, "r²SCAN": 23.5}, "slopes_of_the_formation_energy": {"meV_per_%_of_biaxial_strain": {"(0 0 1)": {"HSE06": -653, "DD-r²SCAN": -693, "r²SCAN": -658}}, "meV_per_%_of_strain_under_uniaxial_stress": {"[1 0 0]": {"HSE06": -144, "DD-r²SCAN": -163, "r²SCAN": -148}}}}], "levels": [{"transition": "(+2/0)", "above_the_valence_band_eV": {"HSE06": 4.41, "DD-r²SCAN": 5.14, "r²SCAN": 3.65}, "growth_of_its_distance_from_the_valence_band_meV_per_GPa": {"HSE06": 36, "DD-r²SCAN": 37, "r²SCAN": 36}, "growth_of_its_distance_from_the_conduction_band_meV_per_GPa": {"HSE06": -45, "DD-r²SCAN": -45, "r²SCAN": -42}}], "agreement_of_the_methods": "Each of the defect's volumes and slopes has 3 methods. Of the 9 that aren't close to zero, they agree on every sign, and their range is a median 6% of the largest size. They agree on the order of the charges' volumes.", "series_in_HSE06": {"hydrostatic_pressure": {"volume_change_%": [-1.5, 0.0, 1.5], "pressure_GPa": [3.1, 0.0, -2.89], "band_gap_eV": [5.426, 5.456, 5.486], "charge_+2": {"change_in_formation_energy_meV": [225, 0, -216], "the_same_at_the_conduction_band_meV": [165, 0, -156], "mean_distance_from_Sb_to_its_6_nearest_O_Å": [1.927, 1.935, 1.943]}, "charge_0": {"change_in_formation_energy_meV": [445, 0, -434], "mean_distance_from_Sb_to_its_6_nearest_O_Å": [2.108, 2.121, 2.135]}, "(+2/0)_above_the_valence_band_eV": [4.525, 4.415, 4.305]}, "biaxial_strain_on_(0 0 1)": {"strain_%": [-2.0, -1.0, 0.0, 1.0, 2.0], "stress_GPa": [-9.81, -4.72, 0.0, 4.4, 8.5], "volume_change_per_unit_strain": 1.55, "band_gap_eV": [5.244, 5.36, 5.456, 5.516, 5.526], "rise_of_the_valence_top_beyond_its_mean_slope_meV": [13, 3, 0, 23, 87], "charge_+2": {"change_in_formation_energy_meV": [517, 253, 0, -185, -274], "the_same_at_the_conduction_band_meV": [92, 60, 0, -65, -135], "mean_distance_from_Sb_to_its_6_nearest_O_Å": [1.92, 1.926, 1.935, 1.945, 1.954]}, "charge_0": {"change_in_formation_energy_meV": [null, 668, 0, -639, -1250], "mean_distance_from_Sb_to_its_6_nearest_O_Å": [null, 2.106, 2.121, 2.136, 2.151]}, "(+2/0)_above_the_valence_band_eV": [null, 4.622, 4.415, 4.188, 3.927]}, "uniaxial_stress_along_[1 0 0]": {"strain_%": [-1.0, 0.0, 1.0], "stress_GPa": [-2.82, 0.0, 3.0], "volume_change_per_unit_strain": 0.34, "band_gap_eV": [4.99, 5.456, 5.163], "rise_of_the_valence_top_beyond_its_mean_slope_meV": [78, 0, 32], "charge_+2": {"change_in_formation_energy_meV": [208, 0, 12], "the_same_at_the_conduction_band_meV": [-725, 0, -574], "mean_distance_from_Sb_to_its_6_nearest_O_Å": [1.933, 1.935, 1.938]}, "charge_0": {"change_in_formation_energy_meV": [131, 0, -177], "mean_distance_from_Sb_to_its_6_nearest_O_Å": [2.104, 2.121, 2.111]}, "(+2/0)_above_the_valence_band_eV": [4.376, 4.415, 4.32]}}, "run_times": ["HSE06 relaxation and search for lower states of the perfect supercell, in the DFT code (160 atoms): 37 s on one H200.", "HSE06 relaxation and search for lower states, in the DFT code, 2 runs (160 atoms): 32 to 33 s each on one H100.", "HSE06 relaxations and searches for lower states under strain of the perfect supercell, in the DFT code, 3 runs (160 atoms): 58 to 96 s each on one H200.", "HSE06 relaxations and searches for lower states under strain, in the DFT code, 2 runs (160 atoms): 235 to 238 s each on one H100.", "DD-r²SCAN relaxation and search for lower states of the perfect supercell, in the DFT code (160 atoms): 49 s on one H200.", "DD-r²SCAN relaxation and search for lower states, in the DFT code, 2 runs (160 atoms): 41 to 43 s each on one H100.", "r²SCAN relaxation and search for lower states of the perfect supercell, in the DFT code (160 atoms): 339 s on 8 vCPUs (AMD EPYC).", "r²SCAN relaxation and search for lower states, in the DFT code, 2 runs (160 atoms): 239 to 279 s each on 8 vCPUs (AMD EPYC 9755)."]}